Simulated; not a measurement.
{"series": "Adsorption of the compounds MMe3 on hydroxylated anatase TiO₂(001), with 4.7 terminal OH per nm², beyond DFT", "what_changes": "the central atom M", "about": "These values are gathered from the members' own records, and the series may have further members that aren't given here. A pair of members is compared in the methods that have both. The methods disagree on it if two put it in opposite orders, each by more than any stated margin, and it's otherwise too close to tell if one is within that margin. Signs are counted likewise. A percentage is null where the mean size is within the margin. Agreement between methods doesn't show that they're right.", "quantities": [{"quantity": "adsorption energy, in eV", "methods_and_checks": ["Plane-wave PAW DFT, with one adsorbate in a periodic slab's cell. A learned potential proposed the poses, r²SCAN+rVV10 relaxed the best, and the other functionals took its lowest structure, which they relaxed again on metals and left as it was elsewhere, so another form may be lower in them. Each value is for the lowest structure found in which the adsorbate stays whole, counted from the clean slab and the free adsorbate, and is negative for binding. A member that reacted in every start, or in effect in its lowest structure, is missing. Reactions weren't searched for and no barrier was calculated, so a member with no remark on a lower product may be only metastable too. Members can also differ in their cell, as each one's coverage shows, and unlike surfaces in their slab's thickness and in how fully they're ended. The methods beyond DFT are single points on r²SCAN+rVV10's structures. The RPA takes the whole slab and PBEsol's orbitals, and rSE adds renormalised single excitations. A CCSD(T)-corrected value is RPA+rSE's on the slab, or failing that r²SCAN+rVV10's, plus CCSD(T)'s difference from it on a capped cluster."], "members": [{"member": "AlMe3", "note": "0.8 per nm²; Al bonded to the surface's O at 1.93 Å; counted from the monomer, though its vapour can be largely dimers; the search also met a lower product of a reaction, at -2.45 eV in r²SCAN+rVV10; that product may have a partly filled band, so its energy may depend more than usual on the coverage; in r²SCAN+rVV10 its class is unchecked against measurements; its own record has a doubt; in RPA+rSE its class is unchecked against measurements", "RPA+rSE": -1.36, "RPA": -1.18, "r²SCAN+rVV10": -1.37, "rev-vdW-DF2": -1.16, "RPBE-D3": -1.17, "HSE06-D3": -1.46, "ωB97M-V": -1.34}, {"member": "GaMe3", "note": "0.8 per nm²; Ga bonded to the surface's O at 2.13 Å; in r²SCAN+rVV10 its class is unchecked against measurements; in RPA+rSE its class is unchecked against measurements", "RPA+rSE": -0.95, "RPA": -0.78, "r²SCAN+rVV10": -0.94, "rev-vdW-DF2": -0.73, "RPBE-D3": -0.77, "HSE06-D3": -1.01, "ωB97M-V": -0.91}, {"member": "InMe3", "note": "0.8 per nm²; In bonded to the surface's O at 2.35 Å; in r²SCAN+rVV10 its class is unchecked against measurements; in RPA+rSE its class is unchecked against measurements", "RPA+rSE": -0.96, "RPA": -0.81, "r²SCAN+rVV10": -0.98, "rev-vdW-DF2": -0.77, "RPBE-D3": -0.8, "HSE06-D3": -1.06, "ωB97M-V": -0.97}], "agreement": {"margin": 0.05, "all methods": {"on_each_member's_sign": {"agree": 3, "disagree": 0}, "on_each_pair's_order": {"agree": 2, "disagree": 0, "too_close_to_tell": 1}}, "RPA against RPA+rSE": {"on_each_member's_sign": {"agree": 3, "disagree": 0}, "on_each_pair's_order": {"agree": 2, "disagree": 0, "too_close_to_tell": 1}, "mean_difference": 0.167, "mean_absolute_difference_as_percent_of_the_mean_size": 15.3, "mean_absolute_difference_in_changes_between_members_as_percent_of_their_mean_size": 7.3}, "r²SCAN+rVV10 against RPA+rSE": {"on_each_member's_sign": {"agree": 3, "disagree": 0}, "on_each_pair's_order": {"agree": 2, "disagree": 0, "too_close_to_tell": 1}, "mean_difference": -0.00667, "mean_absolute_difference_as_percent_of_the_mean_size": 1.2, "mean_absolute_difference_in_changes_between_members_as_percent_of_their_mean_size": 7.3}, "rev-vdW-DF2 against RPA+rSE": {"on_each_member's_sign": {"agree": 3, "disagree": 0}, "on_each_pair's_order": {"agree": 2, "disagree": 0, "too_close_to_tell": 1}, "mean_difference": 0.203, "mean_absolute_difference_as_percent_of_the_mean_size": 18.7, "mean_absolute_difference_in_changes_between_members_as_percent_of_their_mean_size": 7.3}, "RPBE-D3 against RPA+rSE": {"on_each_member's_sign": {"agree": 3, "disagree": 0}, "on_each_pair's_order": {"agree": 2, "disagree": 0, "too_close_to_tell": 1}, "mean_difference": 0.177, "mean_absolute_difference_as_percent_of_the_mean_size": 16.2, "mean_absolute_difference_in_changes_between_members_as_percent_of_their_mean_size": 7.3}, "HSE06-D3 against RPA+rSE": {"on_each_member's_sign": {"agree": 3, "disagree": 0}, "on_each_pair's_order": {"agree": 2, "disagree": 0, "too_close_to_tell": 1}, "mean_difference": -0.0867, "mean_absolute_difference_as_percent_of_the_mean_size": 8.0, "mean_absolute_difference_in_changes_between_members_as_percent_of_their_mean_size": 9.8}, "ωB97M-V against RPA+rSE": {"on_each_member's_sign": {"agree": 3, "disagree": 0}, "on_each_pair's_order": {"agree": 2, "disagree": 0, "too_close_to_tell": 1}, "mean_difference": 0.0167, "mean_absolute_difference_as_percent_of_the_mean_size": 2.1, "mean_absolute_difference_in_changes_between_members_as_percent_of_their_mean_size": 12.2}}}]}